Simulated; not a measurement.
{"material": "R-3m AgScO₂(0001) on P6₃mc ZnO(0001)A", "family": "junctions of semiconductors and insulators", "design": {"substrate": "ZnO", "film": "AgScO2", "fit": 1}, "method": "One abrupt interface between two stoichiometric slabs in vacuum, at 0 K, with the film strained to the substrate. Indices are on the axes of each space group's standard setting. Each crystal was relaxed beforehand in r²SCAN+rVV10 in VASP. The learned potential PET-MAD ranked its faces and endings, and with D3 chose the arrangement, and but for magnetic metals and some other magnets set the film's thinning and inner displacements and each slab's far face, which DFT holds as they are. r²SCAN+rVV10 in our DFT code (PAW, 480 eV, dipole correction) relaxed up to 6 Å on each side of the interface, and the same atoms of each slab alone, for up to three pairs of endings. The values are those of the pair with the highest work of separation less the cost of its two cuts, which is the potential's less what the bare slabs gain in DFT. Band edges are those of the unstrained bulk crystals in HSE06, plus any spin–orbit shift from r²SCAN in VASP, lined up by the atoms' potentials in each slab's middle, and followed to the interface along any field there.", "check_against_measurements": {"summary": "The valence offsets were compared with published measurements on 103 pairs, whatever face was measured, and the conduction offsets on 40, many of them derived from measured gaps. They were 0.91 and 0.93 eV off (root mean square). Half of the valence offsets were within 0.38 eV, but 19 missed by over 1 eV, and the worst by 3.9 eV. Sorted afterwards, those with a face that is said to be made neutral by a partly filled plane, or with a warning of a field, did no better than predicting no change, and those with a gap of over 6 eV were about 1.2 eV off. The work and the dipole are unchecked. About a fifth of the library was added after this comparison: most of its magnets, ordered alloys and semimetals, every crystal of over 24 atoms, and those with Pr, Nd or a noble gas.", "properties": {"valence offset": {"bar": "missed, with a mean error in a change of 0.92 eV, against a bar of 0.35 and 1.76 for predicting no change", "least_change_taken_as_resolved": "0.95 eV"}, "conduction offset": {"bar": "missed, with a mean error in a change of 0.70 eV, against a bar of 0.35 and 1.42 for predicting no change", "least_change_taken_as_resolved": "0.95 eV"}}}, "known_limit": "Our DFT code often warns that a k-mesh, which is shifted off Γ, lacks the crystal's symmetry. For 107 bulk crystals with that warning, the HSE06 gaps were within 0.1 eV of VASP's. Its effect on the slabs is untested.", "warnings": ["Nothing tests how far the two crystals would react in time, or whether this interface could be grown. Other faces, endings or oxygen contents can give very different values."], "caution": "Some of these results are doubtful; see the notes after them.", "substrate": {"formula": "ZnO", "space_group": "P6_3mc", "lattice_lengths_A": [3.232, 3.232, 5.202], "face": "(0001)A", "cells_in_the_ending": 4, "outer_planes_before_relaxing": "Zn₃, O₄ at 0.6 Å, Zn₄ at 2.6 Å", "on_the_relaxed_bare_face": "each element's outermost atom lies at a depth of 0.0 Å for Zn and 0.2 Å for O", "hse06_gap_eV": 2.52, "r2scan_rvv10_gap_without_spin_orbit_coupling_eV": 1.19, "spin_orbit_coupling_included": true, "bare_ionisation_energy_eV": 6.13, "bare_electron_affinity_eV": 3.61}, "film": {"formula": "AgScO2", "space_group": "R-3m", "lattice_lengths_A": [3.199, 3.199, 18.572], "face": "(0001)", "cells_in_the_ending": 2, "outer_planes_before_relaxing": "Ag, O₂ at 2.1 Å", "on_the_relaxed_bare_face": "each element's outermost atom lies at a depth of 0.0 Å for Ag, 1.4 Å for O and 2.4 Å for Sc", "note": "The lattice lengths are the unstrained crystal's, and the bare levels the strained film's.", "hse06_gap_eV": 3.52, "r2scan_rvv10_gap_without_spin_orbit_coupling_eV": 2.52, "spin_orbit_coupling_included": true, "bare_ionisation_energy_eV": 4.64, "bare_electron_affinity_eV": 1.12}, "fit": "4 cells of AgScO₂(0001) on 4 of ZnO(0001)A, with [2-1-10] along [11-20], in 36.2 Å² and 120 atoms; the film is strained by +1.0% and +1.0% in the plane and −0.3% along its normal", "values": {"valence_offset_eV": 0.24, "conduction_offset_eV": 1.24, "work_of_separation_J_per_m2": 1.69, "shortest_distance_across_A": 2.03, "interface_dipole_eV": -1.25, "alignment": "staggered (type II), with the lower conduction edge in ZnO and the higher valence edge in AgScO₂"}, "standard_errors": {"valence_offset_eV": 0.1, "conduction_offset_eV": 0.1, "interface_dipole_eV": 0.1}, "definitions": {"valence_offset_eV": "The film's valence edge less the substrate's.", "conduction_offset_eV": "The film's conduction edge less the substrate's.", "work_of_separation_J_per_m2": "The energy to part the interface into two relaxed slabs, with the film still strained.", "shortest_distance_across_A": "The shortest distance between an atom of the substrate and one of the film.", "interface_dipole_eV": "How far joining raises the film's levels against the substrate's, from where a common vacuum level puts them.", "standard_errors": "Rough allowances for tied endings, a field in a slab, charge in r²SCAN's bands or a semimetal's gap on the k-mesh. They aren't statistical, and leave out the method's own error."}, "search": ["the learned potential PET-MAD, with D3's dispersion, relaxed 32 placings of 2 pairs of endings, and has a work of separation of 1.75 J/m² for this one", "ZnO(0001)A is made neutral by a partly filled outer plane, and ends, before relaxing and in 4 cells of its face, in Zn₃, O₄ at 0.6 Å, Zn₄ at 2.6 Å", "AgScO₂(0001) is made neutral by a partly filled outer plane, and ends, before relaxing and in 2 cells of its face, in Ag, O₂ at 2.1 Å"], "other_endings": ["in the same DFT with ZnO ending in O, Zn₄ at 2.0 Å, O₄ at 2.6 Å, which ranks 0.58 J/m² behind: valence offset +1.69 eV, conduction offset +2.69 eV, dipole −1.09 eV and work of separation 1.15 J/m², with a bare ionisation energy of 7.42 eV for ZnO and Ag–O nearest across (its joined cell's furthest atom, of Ag, moved 2.06 Å; less sure, for charge in r²SCAN's own bands, states deep in a bare slab's gap, a rearranged joined cell and a rearranged bare slab)"], "bonding": "shortest distance across 2.03 Å (O–Zn, the film's atom first); contacts within 1.17 times their covalent radii and 0.7 Å of both atoms' shortest: O–Zn 5.5 per nm² at 2.03–2.05 Å, Ag–O 8.3 per nm² at 2.12–2.34 Å, Ag–Zn 8.3 per nm² at 2.45–2.71 Å", "structure": {"cell_A": [[6.464, 0.0, 0.0], [-3.232, 5.598, 0.0], [0.0, 0.0, 53.76]], "symbols": "Zn O O O O Zn Zn Zn Zn O O O O Zn Zn Zn Zn O O O O Zn Zn Zn Zn O O O O Zn Zn Zn Zn O O O O Zn Zn Zn Zn O O O O Zn Zn Zn Zn O O O O Zn Zn Zn Zn O O O O Zn Zn Zn Zn O O O O Zn Zn Zn Ag O O Sc Sc O O Ag Ag O O Sc Sc O O Ag Ag O O Sc Sc O O Ag Ag O O Sc Sc O O Ag Ag O O Sc Sc O O Ag Ag O O Sc Sc O O Ag", "substrate_atoms": 72, "positions_from_the_learned_potential_A": [[-1.61, 2.81, 6.62], [4.85, 1.05, 7.45], [3.32, 3.68, 7.46], [1.62, 0.94, 7.53], [-0.09, 3.69, 7.45], [1.62, 4.67, 7.86], [3.12, 1.81, 8.23], [-1.62, 4.8, 8.23], [0.11, 1.8, 8.23], [1.62, 4.66, 9.93], [3.23, 1.87, 10.17], [-1.62, 4.66, 10.17], [-0.01, 1.87, 10.17], [4.85, 0.89, 10.72], [3.19, 3.75, 10.72], [1.61, 0.93, 10.76], [0.04, 3.75, 10.72], [4.85, 0.93, 12.71], [3.23, 3.73, 12.71], [1.62, 0.93, 12.71], [-0.0, 3.73, 12.71], [1.62, 4.66, 13.33], [3.23, 1.87, 13.33], [-1.62, 4.66, 13.33], [-0.0, 1.87, 13.33], [1.62, 4.66, 15.31], [3.23, 1.87, 15.31], [-1.62, 4.66, 15.31], [-0.0, 1.87, 15.31], [4.85, 0.93, 15.93], [3.23, 3.73, 15.93], [1.62, 0.93, 15.93], [-0.0, 3.73, 15.93], [4.85, 0.93, 17.91], [3.23, 3.73, 17.91], [1.62, 0.93, 17.91], [-0.0, 3.73, 17.91], [1.62, 4.66, 18.53], [3.23, 1.87, 18.53], [-1.62, 4.66, 18.53], [-0.0, 1.87, 18.53], [1.62, 4.66, 20.51], [3.23, 1.87, 20.51], [-1.62, 4.66, 20.51], [-0.0, 1.87, 20.51], [4.85, 0.93, 21.14], [3.23, 3.73, 21.14], [1.62, 0.93, 21.14], [-0.0, 3.73, 21.14], [4.85, 0.93, 23.11], [3.23, 3.73, 23.11], [1.62, 0.93, 23.11], [-0.0, 3.73, 23.11], [1.62, 4.66, 23.74], [3.23, 1.87, 23.74], [-1.62, 4.66, 23.74], [-0.0, 1.87, 23.74], [1.67, 4.63, 25.69], [3.2, 1.92, 25.68], [-1.64, 4.65, 25.7], [0.03, 1.86, 25.77], [4.77, 0.9, 26.17], [3.25, 3.72, 26.53], [1.71, 0.88, 26.34], [0.02, 3.82, 26.3], [4.67, 1.1, 28.08], [3.31, 3.67, 28.47], [1.64, 0.88, 28.37], [-0.13, 3.76, 28.24], [3.28, 1.84, 29.18], [-1.58, 4.62, 29.21], [-0.06, 1.82, 28.15], [3.11, 3.77, 47.14], [1.6, 4.64, 45.69], [-1.66, 4.66, 45.78], [-0.0, 5.57, 44.77], [1.57, 2.79, 44.65], [3.23, 3.7, 43.7], [-0.05, 3.73, 43.71], [-0.03, 3.71, 41.64], [3.2, 3.71, 41.64], [-0.03, 3.71, 39.57], [3.2, 3.71, 39.57], [-1.65, 4.64, 38.56], [1.58, 4.64, 38.56], [1.58, 2.78, 37.54], [-0.03, 5.58, 37.54], [-0.03, 5.58, 35.47], [1.58, 2.78, 35.47], [3.15, 0.02, 33.41], [1.61, 2.76, 33.4], [3.2, 3.72, 32.36], [-0.06, 3.72, 32.51], [1.56, 4.66, 31.54], [3.2, 1.85, 31.23], [2.21, 5.4, 29.6], [1.5, 0.97, 47.14], [-0.02, 1.84, 45.69], [3.19, 1.86, 45.78], [4.84, 2.77, 44.77], [3.19, 5.59, 44.65], [1.62, 0.9, 43.7], [4.8, 0.93, 43.71], [4.82, 0.91, 41.64], [1.58, 0.91, 41.64], [4.82, 0.91, 39.57], [1.58, 0.91, 39.57], [3.2, 1.85, 38.56], [-0.03, 1.85, 38.56], [3.2, 5.58, 37.54], [4.82, 2.78, 37.54], [4.82, 2.78, 35.47], [3.2, 5.58, 35.47], [4.76, 2.8, 33.42], [3.23, 5.57, 33.4], [1.56, 0.91, 32.32], [4.81, 0.94, 32.43], [-0.08, 1.85, 31.46], [-1.63, 4.64, 31.25], [1.09, 3.04, 29.96]], "relaxed_positions_A": [[-1.61, 2.81, 6.62], [4.85, 1.05, 7.45], [3.32, 3.68, 7.46], [1.62, 0.94, 7.53], [-0.09, 3.69, 7.45], [1.62, 4.67, 7.86], [3.12, 1.81, 8.23], [-1.62, 4.8, 8.23], [0.11, 1.8, 8.23], [1.62, 4.66, 9.93], [3.23, 1.87, 10.17], [-1.62, 4.66, 10.17], [-0.01, 1.87, 10.17], [4.85, 0.89, 10.72], [3.19, 3.75, 10.72], [1.61, 0.93, 10.76], [0.04, 3.75, 10.72], [4.85, 0.93, 12.71], [3.23, 3.73, 12.71], [1.62, 0.93, 12.71], [0.0, 3.73, 12.71], [1.62, 4.66, 13.33], [3.23, 1.87, 13.33], [-1.62, 4.66, 13.33], [0.0, 1.87, 13.33], [1.62, 4.66, 15.31], [3.23, 1.87, 15.31], [-1.62, 4.66, 15.31], [0.0, 1.87, 15.31], [4.85, 0.93, 15.93], [3.23, 3.73, 15.93], [1.62, 0.93, 15.93], [0.0, 3.73, 15.93], [4.85, 0.93, 17.91], [3.23, 3.73, 17.91], [1.62, 0.93, 17.91], [0.0, 3.73, 17.91], [1.62, 4.66, 18.53], [3.23, 1.87, 18.53], [-1.62, 4.66, 18.53], [0.0, 1.87, 18.53], [1.62, 4.66, 20.51], [3.23, 1.87, 20.51], [-1.62, 4.66, 20.51], [0.0, 1.87, 20.51], [4.85, 0.93, 21.14], [3.23, 3.73, 21.14], [1.62, 0.93, 21.14], [0.0, 3.73, 21.14], [4.85, 0.93, 23.11], [3.23, 3.73, 23.11], [1.62, 0.93, 23.11], [0.0, 3.73, 23.11], [1.62, 4.66, 23.74], [3.23, 1.87, 23.74], [-1.62, 4.66, 23.74], [0.0, 1.87, 23.74], [1.67, 4.63, 25.69], [3.19, 1.92, 25.67], [-1.64, 4.65, 25.7], [0.03, 1.86, 25.76], [4.78, 0.9, 26.16], [3.25, 3.73, 26.54], [1.71, 0.88, 26.35], [0.02, 3.83, 26.32], [4.67, 1.12, 28.08], [3.32, 3.68, 28.47], [1.64, 0.89, 28.36], [-0.11, 3.77, 28.25], [3.27, 1.85, 29.19], [-1.58, 4.63, 29.23], [-0.06, 1.83, 28.16], [3.11, 3.77, 47.16], [1.6, 4.64, 45.7], [-1.66, 4.66, 45.79], [-0.01, 5.57, 44.78], [1.57, 2.79, 44.66], [3.23, 3.7, 43.71], [-0.05, 3.73, 43.72], [-0.04, 3.71, 41.66], [3.2, 3.71, 41.66], [-0.04, 3.71, 39.59], [3.2, 3.71, 39.59], [-1.65, 4.65, 38.57], [1.58, 4.65, 38.57], [1.58, 2.78, 37.55], [-0.04, 5.58, 37.55], [-0.04, 5.58, 35.48], [1.58, 2.78, 35.48], [3.15, 0.02, 33.42], [1.61, 2.76, 33.41], [3.21, 3.72, 32.37], [-0.06, 3.72, 32.52], [1.57, 4.66, 31.54], [3.2, 1.84, 31.23], [2.12, 5.36, 29.56], [1.49, 0.98, 47.16], [-0.02, 1.84, 45.7], [3.19, 1.86, 45.79], [4.84, 2.77, 44.78], [3.18, 5.59, 44.66], [1.61, 0.9, 43.71], [4.8, 0.93, 43.72], [4.81, 0.91, 41.66], [1.58, 0.91, 41.66], [4.81, 0.91, 39.59], [1.58, 0.91, 39.59], [3.2, 1.85, 38.57], [-0.04, 1.85, 38.57], [3.2, 5.58, 37.55], [4.81, 2.78, 37.55], [4.81, 2.78, 35.48], [3.2, 5.58, 35.48], [4.76, 2.8, 33.43], [3.23, 5.56, 33.41], [1.57, 0.9, 32.34], [4.81, 0.93, 32.43], [-0.08, 1.84, 31.48], [-1.62, 4.64, 31.26], [1.07, 2.99, 30.0]], "largest_force_eV_per_A": 0.061}, "notes_on_the_results": {"warnings": ["The slab of ZnO carries a field, by which its levels are put 0.69 eV higher at the interface than in its middle. The values are less sure for that.", "Alone, the slab of ZnO has states deep in its gap, as a face that isn't fully reconstructed does. Its bare levels, the dipole and the work may therefore be far from a real surface's, and so may the line-up where the crystals hardly bond.", "Alone, the slab of AgScO₂ has states deep in its gap, as a face that isn't fully reconstructed does. Its bare levels, the dipole and the work may therefore be far from a real surface's, and so may the line-up where the crystals hardly bond.", "The joined cell has rearranged, moving an atom of Ag in AgScO₂ by 1.7 Å, and another search could end elsewhere.", "Alone, the slab of AgScO₂ has rearranged, moving an atom of Ag by 1.9 Å. Its bare levels are that slab's, and the work is measured against it."]}, "run_times": ["structure search with the learned potential PET-MAD and D3 (120 atoms): 392 s on 16 vCPUs (AMD EPYC).", "r²SCAN+rVV10 potentials and edges of a bulk crystal in our DFT code, 2 runs (4 atoms): 4 to 5 s each on 16 vCPUs (AMD EPYC).", "HSE06 band edges of a bulk crystal in our DFT code, 2 runs (4 atoms): 9 to 13 s each on 16 vCPUs (AMD EPYC, Intel Xeon).", "r²SCAN+rVV10 relaxation of a slab in our DFT code, 5 runs (48 to 120 atoms): 45 to 489 s each on 16 vCPUs (AMD EPYC).", "r²SCAN+rVV10 single point of a slab in our DFT code, 5 runs (48 to 120 atoms): 22 to 206 s each on 16 vCPUs (AMD EPYC, Intel Xeon)."]}